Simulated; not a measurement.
{"formula": "Fr3(B12H12)I", "space_group": "R-3m", "property": "effective masses", "method": {"name": "r²SCAN without spin–orbit coupling or phonons, as the bare bands' conductivity masses, averaged over each edge's carriers at 300 K", "program": "The DFT code and BoltzTraP2 26.3.1", "known_error": "In our tests against HSE06 with spin–orbit coupling, r²SCAN's mean masses were 8% off for the electrons of 12 semiconductors and 13% off for the holes of nine, which were mostly too light."}, "notes": ["A carrier's mass is the harmonic mean over directions.", "The distance to the next band is the least at one k-point, among the states within 0.1 eV of the edge.", "Spin–orbit coupling on its heavy atoms can change the masses markedly.", "Coordinates of k are in the reciprocal axes of the conventional cell.", "The remaining notes are on the crystal's structure and ground state.", "Nearly all the compounds of Fr from which the hull is built are copies of like elements' compounds, so a missing competing phase is likelier than usual.", "The gap in r²SCAN is typically 20 to 30% too narrow, by our tests.", "With spin–orbit coupling a gap in r²SCAN is usually too narrow, so it needn't be nearer the real one than the gap without."], "values": {"electron_mass_mₑ": 0.4, "electron_masses_by_direction_mₑ": {"in the ab plane": 0.38, "along c": 0.45}, "electron_density_of_states_mass_mₑ": 0.4, "effective_density_of_conduction_states_at_300_K_per_cm3": 6.3e+18, "conduction_bottom_at": "Γ", "distance_to_the_next_conduction_band_eV": 0.72, "hole_mass_mₑ": 1.4, "hole_masses_by_direction_mₑ": {"in the ab plane": 1.3, "along c": 1.6}, "hole_density_of_states_mass_mₑ": 11, "effective_density_of_valence_states_at_300_K_per_cm3": 9.3e+20, "valence_top_at": "zone-boundary point k = (0.5, 0, 0.5)", "distance_to_the_next_valence_band_eV": 0.0}, "structure": {"cell": {"a": 10.9, "c": 12.188}, "sites": [["Fr", "9d", 0.5, 0, 0.5], ["B", "18h", 0.0543, 0.9457, 0.3897], ["B", "18h", 0.088, 0.912, 0.5261], ["H", "18h", 0.0933, 0.9067, 0.312], ["H", "18h", 0.1504, 0.8496, 0.5451], ["I", "3a", 0, 0, 0]], "relaxed_in": "r²SCAN", "starting_structure": "a guess, made by putting other elements into another crystal's structure, with its cell estimated from like compounds, by learned potentials and a fit to DFT's volumes"}, "ground_state": {"method": "r²SCAN", "program": "dft", "energy_above_hull_meV_per_atom": 0, "magnetic_order": "none"}, "notes_on_the_results": {"notes": ["The valence band comes within 0.02 eV of its top at Γ too."]}, "run_times": {"this_property": ["r²SCAN single point with band energies, 6 runs (28 atoms, 3×3×3 k-mesh): from 8 s (bands at 23 k-points) to 36 s (bands at 255 k-points) on 16 vCPUs, summing to 2.5 min.", "BoltzTraP2, band interpolation and Boltzmann transport (28 atoms, 4 bands, 639 irreducible k-points): 13 s on 4 vCPUs (AMD EPYC).", "Together these used 41 vCPU-minutes."]}}